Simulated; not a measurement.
{"series": "Thermal ALD from TiBr4 and SiHCl3 and then H2", "what_changes": "the film or its face", "about": "These values are gathered from the members' own records, and the series may have further members that aren't given here. A pair of members is compared in the methods that have both. The methods disagree on it if two put it in opposite orders, each by more than any stated margin, and it's otherwise too close to tell if one is within that margin. Signs are counted likewise. A percentage is null where the mean size is within the margin. Agreement between methods doesn't show that they're right.", "quantities": [{"quantity": "the width of the film's window of self-limited growth up to 400 °C, in K (25 for each temperature in it)", "methods_and_checks": ["Our own mean-field simulations of thermal ALD on one face of the film, every 25 °C from 50 to 650 °C, with rate constants from plane-wave DFT: rev-vdW-DF2's structures and vibrations, and each functional's single points. Doses are 10 Pa of the precursor for 2 s and 100 Pa of each co-reactant for 10 s. optB88-vdW is close kin to rev-vdW-DF2, and RPBE has no dispersion, which can give a molecule a false barrier to landing. The model has only the film's own surface and buries free carbon only where a quantity says so, so it can miss the decomposition that ends a real window. It assumes that by-products never return, so that an uphill cycle can run, that a dose of Si or B limits itself, and that just one layer of a compound film can react in a cycle, and mixes freely. It also assumes that H and a co-reactant's own species don't crowd the precursor's, though in DFT's layers they do. Many windows rest on that, so a note gives rev-vdW-DF2's value with shared crowding where it differs. Each cycle has its own list of steps, whose choice can change a carbon-bearing precursor's growth hundreds of times, and decide whether there is any. A full layer can jam, since a step's products need their whole size in it, which can give a false lack of growth. Growth can be very sensitive to those sizes: making one residue 7% smaller cut one cycle's a hundredfold, and giving fragments that differ only in H their own sizes, in place of one, moved some onsets by over 200 K, in several functionals alike. Growth counts as the film's where it's near its composition, the precursor doesn't go on depositing with its residues, and no one foreign solid stays favoured, with over one atom a nm² of its foreign elements on the face, through all the doses (in unlimited growth, the precursor's) of the last cycle, or of most of the last ones where they swing. One usually is after some dose, so a real film may be impure. Growth doesn't count as self-limited where a longer dose of the precursor, or of a co-reactant with Al or Zn, was found to raise the deposit steeply, to several layers. All four functionals put every checked deposition from a halide, a carbonyl or RuO4 too far uphill, by about half of its enthalpy's mean size, so a lack of growth, or etching, may be false even where they agree. This model missed our pass mark against published processes (70% of each outcome right, and temperatures within 50 K, better than guessing their median and 75% in order). So did an earlier version, whose cases guided its changes. It ran at its own doses, on flat faces, and is fitted to no case, but wasn't built blind to any. Growth counted, self-limited or not, at any temperature that the paper tried, unless one foreign solid stayed favoured. The figures are rev-vdW-DF2's. Its new cases are too few for a pass. Of 6 processes that grew the metal, it grew it in 3, but all of those are just old cases with one more dose. In 6 that grew an oxide or a nitride, it grew no metal, but nothing else either. For 7 precursors, its temperatures of decomposition were a mean 219 K from the published ones (42% of the absolute temperature; +162 K with its sign), or 120 K (23%; +40 K) if their carbon can become graphite, against 85 K for guessing their median. Many of the published ones are only upper bounds, and one is disputed. On the old cases, which are no test of the changes, it grew the metal in 19 of the 24 that did (RPBE in 4, and rev-vdW-DF2 in 2 if every adsorbate crowds every other), and wrongly in 3 of the 11 that didn't. It was off by 78 K (16%; +58 K) in 18 lowest reported temperatures of growth, against 47 K for guessing, and by 267 K (50%; +255 K) in 8 of decomposition, or 126 K (24%; +37 K) with graphite, against 86 K. Temperatures outside 50 to 650 °C count as those ends, and without graphite 9 of the 15 precursors didn't decompose below 650 °C. Most of the processes that grew the metal burn the ligands of Ru, Rh or Ir, and none confirms the model's growth from a chloride, or of a silicide or an aluminide. The model also missed our pass mark on published processes for Co, Cu, Ni, Pt, W and four nitrides, with no silicide or aluminide among them. They were listed beforehand, but the model was then changed after runs on closely related cycles, and a few weren't calculated. In rev-vdW-DF2 it grew the metal in 13 of 15 that did (7 if every adsorbate crowds every other, and 4 in RPBE), though two of those were only a Cu precursor's own decomposition. The count stayed at 13 until more of nitrogen's steps were added, which made it 14, but that came after these results had been seen, so the gain is no test. It grew the metal in just 2 of 12 more that had been set aside as poorer tests. It grew a conducting nitride in 2 of 10 that did, and only from 450 °C. Of 28 that gave an oxide, another nitride or nothing, it wrongly grew the conductor in 11 (4 with that crowding), and nothing in 14. With O₂ or O₃ as the only co-reactant, all 12 processes of Co, Cu, Ni and W really gave oxides, but it gave the metal in 7. It was off by a mean 122 K (23% of the absolute temperature; +89 K with its sign) in 11 lowest reported temperatures of growth, most of all on the nitrides, against 79 K for guessing their median. In 11 temperatures of decomposition, many only bounds and none on Cu or Ni, it was off by 264 K (51%; +264 K), or 135 K (26%; +84 K) with graphite, against 66 K. Those figures count as 650 °C the 2 that didn't grow below that, and the 7 that didn't decompose (1 with graphite)."], "members": [{"member": "C49-TiSi₂(021)", "note": "Near or below the simulated amounts of Cl*, DFT's layers rebuild the face or react, so their saturation is unsure, and a real face may go on reacting.", "rev-vdW-DF2": 0.0, "r²SCAN+rVV10": 0.0, "optB88-vdW": 0.0, "RPBE": 0.0}, {"member": "C54-TiSi₂(111)", "note": "In rev-vdW-DF2 at 100 to 400 °C a dose converts or removes nearly all of the main solid in the one layer within reach, so with a deeper reach it might go on. Near or below the simulated amounts of Cl* and Si*, DFT's layers rebuild the face or react, so their saturation is unsure, and a real face may go on reacting.", "rev-vdW-DF2": 0.0, "r²SCAN+rVV10": 0.0, "optB88-vdW": 0.0, "RPBE": 0.0}, {"member": "C54-TiSi₂(131)", "note": "With shared crowding, 75 K. ", "rev-vdW-DF2": 0.0, "r²SCAN+rVV10": 0.0, "optB88-vdW": 0.0, "RPBE": 0.0}, {"member": "TiSi(210)", "rev-vdW-DF2": 0.0, "r²SCAN+rVV10": 0.0, "optB88-vdW": 0.0, "RPBE": 0.0}], "agreement": {"margin": 25.0, "all methods but RPBE": {"on_each_member's_sign": {"agree": 0, "disagree": 0, "too_close_to_tell": 4}, "on_each_pair's_order": {"agree": 0, "disagree": 0, "too_close_to_tell": 6}}, "all methods": {"on_each_member's_sign": {"agree": 0, "disagree": 0, "too_close_to_tell": 4}, "on_each_pair's_order": {"agree": 0, "disagree": 0, "too_close_to_tell": 6}}, "r²SCAN+rVV10 against rev-vdW-DF2": {"on_each_member's_sign": {"agree": 0, "disagree": 0, "too_close_to_tell": 4}, "on_each_pair's_order": {"agree": 0, "disagree": 0, "too_close_to_tell": 6}, "mean_difference": 0.0, "mean_absolute_difference_as_percent_of_the_mean_size": null, "mean_absolute_difference_in_changes_between_members_as_percent_of_their_mean_size": null}, "optB88-vdW against rev-vdW-DF2": {"on_each_member's_sign": {"agree": 0, "disagree": 0, "too_close_to_tell": 4}, "on_each_pair's_order": {"agree": 0, "disagree": 0, "too_close_to_tell": 6}, "mean_difference": 0.0, "mean_absolute_difference_as_percent_of_the_mean_size": null, "mean_absolute_difference_in_changes_between_members_as_percent_of_their_mean_size": null}, "RPBE against rev-vdW-DF2": {"on_each_member's_sign": {"agree": 0, "disagree": 0, "too_close_to_tell": 4}, "on_each_pair's_order": {"agree": 0, "disagree": 0, "too_close_to_tell": 6}, "mean_difference": 0.0, "mean_absolute_difference_as_percent_of_the_mean_size": null, "mean_absolute_difference_in_changes_between_members_as_percent_of_their_mean_size": null}}}]}